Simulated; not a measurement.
{"material": "Pm-3m RbGeI₃(110) on Immm RbO(001)", "family": "junctions of semiconductors and insulators", "design": {"substrate": "RbO", "film": "RbGeI3", "fit": 1}, "method": "One abrupt interface between two stoichiometric slabs in vacuum, at 0 K, with the film strained to the substrate. Indices are on the axes of each space group's standard setting. Each crystal was relaxed beforehand in r²SCAN+rVV10 in VASP. The learned potential PET-MAD ranked its faces and endings, and with D3 chose the arrangement, and but for magnetic metals and some other magnets set the film's thinning and inner displacements and each slab's far face, which DFT holds as they are. r²SCAN+rVV10 in our DFT code (PAW, 480 eV, dipole correction) relaxed up to 6 Å on each side of the interface, and the same atoms of each slab alone, for up to three pairs of endings. The values are those of the pair with the highest work of separation less the cost of its two cuts, which is the potential's less what the bare slabs gain in DFT. Band edges are those of the unstrained bulk crystals in HSE06, plus any spin–orbit shift from r²SCAN in VASP, lined up by the atoms' potentials in each slab's middle, and followed to the interface along any field there.", "check_against_measurements": {"summary": "The valence offsets were compared with published measurements on 103 pairs, whatever face was measured, and the conduction offsets on 40, many of them derived from measured gaps. They were 0.91 and 0.93 eV off (root mean square). Half of the valence offsets were within 0.38 eV, but 19 missed by over 1 eV, and the worst by 3.9 eV. Sorted afterwards, those with a face that is said to be made neutral by a partly filled plane, or with a warning of a field, did no better than predicting no change, and those with a gap of over 6 eV were about 1.2 eV off. The work and the dipole are unchecked. About a fifth of the library was added after this comparison: most of its magnets, ordered alloys and semimetals, every crystal of over 24 atoms, and those with Pr, Nd or a noble gas.", "properties": {"valence offset": {"bar": "missed, with a mean error in a change of 0.92 eV, against a bar of 0.35 and 1.76 for predicting no change", "least_change_taken_as_resolved": "0.95 eV"}, "conduction offset": {"bar": "missed, with a mean error in a change of 0.70 eV, against a bar of 0.35 and 1.42 for predicting no change", "least_change_taken_as_resolved": "0.95 eV"}}}, "known_limit": "Our DFT code often warns that a k-mesh, which is shifted off Γ, lacks the crystal's symmetry. For 107 bulk crystals with that warning, the HSE06 gaps were within 0.1 eV of VASP's. Its effect on the slabs is untested.", "warnings": ["Nothing tests how far the two crystals would react in time, or whether this interface could be grown. Other faces, endings or oxygen contents can give very different values."], "caution": "Some of these results are doubtful; see the notes after them.", "substrate": {"formula": "RbO", "space_group": "Immm", "lattice_lengths_A": [4.14, 5.951, 7.025], "face": "(001)", "cells_in_the_ending": 1, "outer_planes_before_relaxing": "Rb, O₂ at 1.7 Å (the cut goes through a plane of Rb₂, and leaves it partly filled, with Rb)", "on_the_relaxed_bare_face": "each element's outermost atom lies at a depth of 0.0 Å for Rb and 1.5 Å for O", "hse06_gap_eV": 3.5, "r2scan_rvv10_gap_without_spin_orbit_coupling_eV": 2.21, "spin_orbit_coupling_included": true, "bare_ionisation_energy_eV": 2.16, "bare_electron_affinity_eV": -1.34}, "film": {"formula": "RbGeI3", "space_group": "Pm-3m", "lattice_lengths_A": [5.826, 5.826, 5.826], "face": "(110)", "cells_in_the_ending": 1, "outer_planes_before_relaxing": "I, RbGeI at 2.1 Å (the cut goes through a plane of I₂, and leaves it partly filled, with I)", "on_the_relaxed_bare_face": "each element's outermost atom lies at a depth of 0.0 Å for I, 1.4 Å for Ge and 2.0 Å for Rb", "note": "The lattice lengths are the unstrained crystal's, and the bare levels the strained film's.", "hse06_gap_eV": 0.36, "r2scan_rvv10_gap_without_spin_orbit_coupling_eV": 0.33, "spin_orbit_coupling_included": true, "bare_ionisation_energy_eV": 4.79, "bare_electron_affinity_eV": 4.44}, "fit": "1 cell of RbGeI₃(110) on 2 of RbO(001), with [001] along [010], in 49.3 Å² and 78 atoms; the film is strained by +2.1% and +0.5% in the plane and −0.4% along its normal", "values": {"valence_offset_eV": 0.32, "conduction_offset_eV": -2.82, "work_of_separation_J_per_m2": 0.33, "shortest_distance_across_A": 3.74, "interface_dipole_eV": 2.96, "alignment": "straddling (type I), with the lower conduction edge in RbGeI₃ and the higher valence edge in RbGeI₃"}, "standard_errors": {"valence_offset_eV": 0.2, "conduction_offset_eV": 0.2, "interface_dipole_eV": 0.2}, "definitions": {"valence_offset_eV": "The film's valence edge less the substrate's.", "conduction_offset_eV": "The film's conduction edge less the substrate's.", "work_of_separation_J_per_m2": "The energy to part the interface into two relaxed slabs, with the film still strained.", "shortest_distance_across_A": "The shortest distance between an atom of the substrate and one of the film.", "interface_dipole_eV": "How far joining raises the film's levels against the substrate's, from where a common vacuum level puts them.", "standard_errors": "Rough allowances for tied endings, a field in a slab, charge in r²SCAN's bands or a semimetal's gap on the k-mesh. They aren't statistical, and leave out the method's own error."}, "search": ["the learned potential PET-MAD, with D3's dispersion, relaxed 32 placings, and has a work of separation of 0.49 J/m² for this one", "RbO ends, before relaxing and in one cell of its face, in Rb, O₂ at 1.7 Å (the cut goes through a plane of Rb₂, and leaves it partly filled, with Rb)", "RbGeI₃ ends, before relaxing and in one cell of its face, in I, RbGeI at 2.1 Å (the cut goes through a plane of I₂, and leaves it partly filled, with I)"], "other_endings": [], "bonding": "shortest distance across 3.74 Å (I–Rb, the film's atom first); contacts within 1.17 times their covalent radii and 0.7 Å of both atoms' shortest: I–Rb 8.1 per nm² at 3.74–4.14 Å, Rb–Rb 2.0 per nm² at 4.62 Å", "structure": {"cell_A": [[0.0, 5.951, 0.0], [-8.28, 0.0, 0.0], [0.0, 0.0, 60.48]], "symbols": "Rb O O Rb Rb O O Rb Rb O O Rb Rb O O Rb Rb O O Rb Rb O O Rb Rb O O Rb Rb O O Rb Rb O O Rb Rb O O Rb Rb O O Rb Rb O O Rb I Rb Ge I I I Rb Ge I I I Rb Ge I I I Rb Ge I I I Rb Ge I I I Rb Ge I I", "substrate_atoms": 48, "positions_from_the_learned_potential_A": [[-0.01, 5.94, 7.07], [-2.08, 5.19, 8.65], [-2.08, 0.75, 8.65], [-0.01, 0.0, 10.38], [-2.07, 2.97, 10.27], [-0.0, 2.22, 12.07], [-0.0, 3.72, 12.07], [-2.07, 2.98, 13.78], [-0.0, 0.0, 13.85], [-2.07, 5.19, 15.57], [-2.07, 0.76, 15.57], [-0.0, 0.0, 17.29], [-2.07, 2.98, 17.36], [-0.0, 2.22, 19.08], [-0.0, 3.73, 19.08], [-2.07, 2.98, 20.81], [-0.0, 0.0, 20.87], [-2.07, 5.2, 22.55], [-2.07, 0.74, 22.55], [-8.27, 5.95, 24.42], [-2.08, 2.97, 24.28], [-4.17, 2.24, 25.96], [-4.17, 3.72, 25.95], [-2.05, 3.0, 27.63], [-4.15, 5.94, 7.07], [-6.22, 5.19, 8.65], [-6.22, 0.75, 8.65], [-4.15, 0.0, 10.38], [-6.21, 2.97, 10.27], [-4.14, 2.22, 12.07], [-4.14, 3.72, 12.07], [-6.21, 2.98, 13.78], [-4.14, 0.0, 13.85], [-6.21, 5.19, 15.57], [-6.21, 0.76, 15.57], [-4.14, 0.0, 17.29], [-6.21, 2.98, 17.36], [-4.14, 2.22, 19.08], [-4.14, 3.73, 19.08], [-6.21, 2.98, 20.81], [-4.14, 0.0, 20.87], [-6.21, 5.2, 22.54], [-6.21, 0.74, 22.54], [-4.14, 0.0, 24.43], [-6.2, 2.97, 24.25], [-8.26, 2.23, 25.92], [-8.25, 3.71, 25.92], [-6.23, 2.96, 27.66], [-4.77, 0.13, 53.41], [-3.59, 3.05, 51.39], [-7.1, 0.19, 52.02], [-7.54, 2.92, 51.93], [-1.73, 0.04, 49.94], [-5.99, 0.04, 49.49], [-7.67, 3.02, 47.69], [-3.53, 0.04, 47.69], [-3.53, 3.02, 47.69], [-5.6, 0.04, 45.64], [-1.46, 0.04, 45.64], [-3.53, 3.02, 43.59], [-7.67, 0.04, 43.59], [-7.67, 3.02, 43.59], [-1.46, 0.04, 41.54], [-5.6, 0.04, 41.54], [-7.67, 3.02, 39.48], [-3.53, 0.04, 39.48], [-3.53, 3.02, 39.48], [-5.6, 0.04, 37.43], [-1.46, 0.04, 37.43], [-3.53, 3.02, 35.38], [-7.67, 0.04, 35.38], [-7.67, 3.02, 35.38], [-1.98, 0.04, 33.48], [-5.96, 0.02, 32.85], [-8.07, 3.01, 31.83], [-3.35, 0.11, 31.13], [-3.7, 2.95, 30.96], [-0.8, 0.05, 29.58]], "relaxed_positions_A": [[-0.01, 5.94, 7.07], [-2.08, 5.19, 8.65], [-2.08, 0.75, 8.65], [-0.01, 0.0, 10.38], [-2.07, 2.97, 10.27], [-0.0, 2.22, 12.07], [-0.0, 3.72, 12.07], [-2.07, 2.98, 13.78], [0.0, 0.0, 13.85], [-2.07, 5.19, 15.57], [-2.07, 0.76, 15.57], [0.0, 0.0, 17.29], [-2.07, 2.98, 17.36], [0.0, 2.22, 19.08], [0.0, 3.73, 19.08], [-2.07, 2.98, 20.81], [0.0, 0.0, 20.87], [-2.07, 5.21, 22.58], [-2.07, 0.75, 22.58], [-8.27, 5.95, 24.43], [-2.08, 2.98, 24.26], [-4.16, 2.24, 25.96], [-4.17, 3.71, 25.96], [-2.06, 3.01, 27.59], [-4.15, 5.94, 7.07], [-6.22, 5.19, 8.65], [-6.22, 0.75, 8.65], [-4.15, 0.0, 10.38], [-6.21, 2.97, 10.27], [-4.14, 2.22, 12.07], [-4.14, 3.72, 12.07], [-6.21, 2.98, 13.78], [-4.14, 0.0, 13.85], [-6.21, 5.19, 15.57], [-6.21, 0.76, 15.57], [-4.14, 0.0, 17.29], [-6.21, 2.98, 17.36], [-4.14, 2.22, 19.08], [-4.14, 3.73, 19.08], [-6.21, 2.98, 20.81], [-4.14, 0.0, 20.87], [-6.21, 5.21, 22.57], [-6.21, 0.74, 22.57], [-4.14, 0.0, 24.43], [-6.2, 2.98, 24.23], [-8.26, 2.25, 25.93], [-8.25, 3.71, 25.93], [-6.21, 2.97, 27.63], [-4.77, 0.12, 53.45], [-3.59, 3.04, 51.42], [-7.1, 0.18, 52.06], [-7.53, 2.91, 51.97], [-1.73, 0.03, 49.97], [-5.99, 0.03, 49.53], [-7.67, 3.0, 47.72], [-3.53, 0.03, 47.72], [-3.53, 3.0, 47.72], [-5.6, 0.03, 45.67], [-1.46, 0.03, 45.67], [-3.53, 3.0, 43.62], [-7.67, 0.03, 43.62], [-7.67, 3.0, 43.62], [-1.46, 0.03, 41.57], [-5.6, 0.03, 41.57], [-7.67, 3.0, 39.52], [-3.53, 0.03, 39.52], [-3.53, 3.0, 39.52], [-5.6, 0.03, 37.47], [-1.46, 0.03, 37.47], [-3.53, 3.0, 35.42], [-7.67, 0.03, 35.42], [-7.67, 3.0, 35.42], [-1.89, 0.05, 33.47], [-5.98, 0.01, 32.94], [-8.1, 3.0, 31.85], [-3.34, 0.09, 31.11], [-3.72, 2.93, 30.94], [-0.89, 0.05, 29.56]], "largest_force_eV_per_A": 0.025}, "notes_on_the_results": {"warnings": ["Alone, the slab of RbO has states deep in its gap, as a face that isn't fully reconstructed does. Its bare levels, the dipole and the work may therefore be far from a real surface's, and so may the line-up where the crystals hardly bond.", "RbGeI₃'s bare levels, and so the dipole, are those of its partly filled plane, and may be far from a real surface's. So may the line-up, where the crystals hardly bond.", "In r²SCAN's narrower gaps the two crystals' bands overlap, so charge that passes between them may make the offsets too small.", "In the joined cell, through much of the slab of RbGeI₃, some distances between neighbours have changed by about 0.4 Å beyond any strain, so it may no longer have the structure that is named."]}, "run_times": ["structure search with the learned potential PET-MAD and D3 (78 atoms): 162 s on 16 vCPUs (AMD EPYC).", "r²SCAN+rVV10 potentials and edges of a bulk crystal in our DFT code, 2 runs (4 to 5 atoms): 5 to 12 s each on 16 vCPUs (AMD EPYC, Intel Xeon).", "HSE06 band edges of a bulk crystal in our DFT code, 2 runs (4 to 5 atoms): 6 to 18 s each on 16 vCPUs (AMD EPYC).", "r²SCAN+rVV10 relaxation of a slab in our DFT code, 2 runs (48 to 78 atoms): 363 to 2,392 s each on 16 vCPUs (AMD EPYC, Intel Xeon).", "r²SCAN+rVV10 single point of a slab in our DFT code, 2 runs (48 to 78 atoms): 79 to 1,729 s each on 16 vCPUs (AMD EPYC).", "r²SCAN+rVV10 relaxation of a slab in our DFT code (30 atoms): 62 s on 16 vCPUs (Intel Xeon).", "r²SCAN+rVV10 single point of a slab in our DFT code (30 atoms): 40 s on 16 vCPUs (AMD EPYC)."]}